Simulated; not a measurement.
{"material": "P-3m1 CaMg₂As₂(0001) on Pna2₁ CdP₂(100)", "family": "junctions of semiconductors and insulators", "design": {"substrate": "CdP2", "film": "CaMg2As2", "fit": 1}, "method": "One abrupt interface between two stoichiometric slabs in vacuum, at 0 K, with the film strained to the substrate. Indices are on the axes of each space group's standard setting. Each crystal was relaxed beforehand in r²SCAN+rVV10 in VASP. The learned potential PET-MAD ranked its faces and endings, and with D3 chose the arrangement, and but for magnetic metals and some other magnets set the film's thinning and inner displacements and each slab's far face, which DFT holds as they are. r²SCAN+rVV10 in our DFT code (PAW, 480 eV, dipole correction) relaxed up to 6 Å on each side of the interface, and the same atoms of each slab alone, for up to three pairs of endings. The values are those of the pair with the highest work of separation less the cost of its two cuts, which is the potential's less what the bare slabs gain in DFT. Band edges are those of the unstrained bulk crystals in HSE06, plus any spin–orbit shift from r²SCAN in VASP, lined up by the atoms' potentials in each slab's middle, and followed to the interface along any field there.", "check_against_measurements": {"summary": "The valence offsets were compared with published measurements on 103 pairs, whatever face was measured, and the conduction offsets on 40, many of them derived from measured gaps. They were 0.91 and 0.93 eV off (root mean square). Half of the valence offsets were within 0.38 eV, but 19 missed by over 1 eV, and the worst by 3.9 eV. Sorted afterwards, those with a face that is said to be made neutral by a partly filled plane, or with a warning of a field, did no better than predicting no change, and those with a gap of over 6 eV were about 1.2 eV off. The work and the dipole are unchecked. About a fifth of the library was added after this comparison: most of its magnets, ordered alloys and semimetals, every crystal of over 24 atoms, and those with Pr, Nd or a noble gas.", "properties": {"valence offset": {"bar": "missed, with a mean error in a change of 0.92 eV, against a bar of 0.35 and 1.76 for predicting no change", "least_change_taken_as_resolved": "0.95 eV"}, "conduction offset": {"bar": "missed, with a mean error in a change of 0.70 eV, against a bar of 0.35 and 1.42 for predicting no change", "least_change_taken_as_resolved": "0.95 eV"}}}, "warnings": ["Nothing tests how far the two crystals would react in time, or whether this interface could be grown. Other faces, endings or oxygen contents can give very different values."], "substrate": {"formula": "CdP2", "space_group": "Pna2_1", "lattice_lengths_A": [9.919, 5.402, 5.17], "face": "(100)", "cells_in_the_ending": 1, "outer_planes_before_relaxing": "Cd, P at 0.3 Å, P₂ at 1.5 Å, P at 2.7 Å", "on_the_relaxed_bare_face": "each element's outermost atom lies at a depth of 0.0 Å for P and 0.3 Å for Cd", "hse06_gap_eV": 2.12, "r2scan_rvv10_gap_without_spin_orbit_coupling_eV": 1.6, "spin_orbit_coupling_included": true, "bare_ionisation_energy_eV": 5.06, "bare_electron_affinity_eV": 2.95}, "film": {"formula": "CaMg2As2", "space_group": "P-3m1", "lattice_lengths_A": [4.335, 4.335, 7.099], "face": "(0001)", "cells_in_the_ending": 1, "outer_planes_before_relaxing": "Mg, As at 0.8 Å, Ca at 2.6 Å", "on_the_relaxed_bare_face": "each element's outermost atom lies at a depth of 0.0 Å for Mg, 0.6 Å for As and 2.4 Å for Ca", "note": "The lattice lengths are the unstrained crystal's, and the bare levels the strained film's.", "hse06_gap_eV": 1.84, "r2scan_rvv10_gap_without_spin_orbit_coupling_eV": 1.64, "spin_orbit_coupling_included": true, "bare_ionisation_energy_eV": 4.13, "bare_electron_affinity_eV": 2.28}, "fit": "5 cells of CaMg₂As₂(0001) on 3 of CdP₂(100), with [1-100] along [01-1], in 83.8 Å² and 147 atoms; the film is strained by +4.5% and −1.5% in the plane and −0.6% along its normal", "values": {"valence_offset_eV": 0.25, "conduction_offset_eV": -0.03, "work_of_separation_J_per_m2": 0.82, "shortest_distance_across_A": 2.51, "interface_dipole_eV": -0.69, "alignment": "between types I and II, as the two conduction edges are nearly level"}, "standard_errors": {}, "definitions": {"valence_offset_eV": "The film's valence edge less the substrate's.", "conduction_offset_eV": "The film's conduction edge less the substrate's.", "work_of_separation_J_per_m2": "The energy to part the interface into two relaxed slabs, with the film still strained.", "shortest_distance_across_A": "The shortest distance between an atom of the substrate and one of the film.", "interface_dipole_eV": "How far joining raises the film's levels against the substrate's, from where a common vacuum level puts them."}, "search": ["the learned potential PET-MAD, with D3's dispersion, relaxed 32 placings, and has a work of separation of 0.87 J/m² for this one", "CdP₂ ends, before relaxing and in one cell of its face, in Cd, P at 0.3 Å, P₂ at 1.5 Å, P at 2.7 Å", "CaMg₂As₂ ends, before relaxing and in one cell of its face, in Mg, As at 0.8 Å, Ca at 2.6 Å"], "other_endings": [], "bonding": "shortest distance across 2.51 Å (Mg–P, the film's atom first); contacts within 1.17 times their covalent radii and 0.7 Å of both atoms' shortest: Mg–P 3.6 per nm² at 2.51–2.60 Å, As–Cd 3.6 per nm² at 2.75–2.87 Å, Mg–Cd 2.4 per nm² at 2.95–2.97 Å", "structure": {"cell_A": [[5.17, 5.402, 0.0], [-10.34, 5.402, 0.0], [0.0, 0.0, 51.84]], "symbols": "Cd P P P P Cd Cd P P P P Cd Cd P P P P Cd Cd P P P P Cd Cd P P P P Cd Cd P P P P Cd Cd P P P P Cd Cd P P P P Cd Cd P P P P Cd Cd P P P P Cd Cd P P P P Cd Cd P P P P Cd Mg As Ca As Mg Mg As Ca As Mg Mg As Ca As Mg Mg As Ca As Mg Mg As Ca As Mg Mg As Ca As Mg Mg As Ca As Mg Mg As Ca As Mg Mg As Ca As Mg Mg As Ca As Mg Mg As Ca As Mg Mg As Ca As Mg Mg As Ca As Mg Mg As Ca As Mg Mg As Ca As Mg", "substrate_atoms": 72, "positions_from_the_learned_potential_A": [[-2.38, 6.05, 6.8], [-0.65, 7.9, 6.51], [-6.93, 3.84, 7.81], [-4.46, 6.9, 7.96], [-3.38, 8.42, 9.06], [-5.16, 10.25, 9.4], [-2.58, 7.56, 11.3], [-0.79, 5.72, 11.63], [-6.98, 4.18, 12.76], [-4.4, 6.63, 12.88], [-8.55, 5.08, 14.0], [-5.17, 8.64, 14.34], [-2.58, 5.94, 16.26], [-0.79, 7.79, 16.59], [-6.98, 3.93, 17.72], [-4.4, 6.88, 17.84], [-3.38, 8.42, 18.96], [-5.17, 10.26, 19.3], [-2.58, 7.55, 21.14], [-0.83, 5.74, 21.44], [-6.99, 4.18, 22.52], [-4.42, 6.6, 22.64], [-8.36, 5.05, 23.97], [-4.85, 8.48, 24.3], [-7.55, 6.05, 6.8], [-5.82, 7.9, 6.51], [3.41, 3.84, 7.81], [0.71, 1.5, 7.96], [1.79, 3.02, 9.06], [0.01, 4.85, 9.4], [-7.75, 7.56, 11.3], [-5.96, 5.72, 11.63], [3.36, 4.18, 12.76], [0.77, 1.23, 12.88], [1.79, 5.08, 14.0], [0.0, 3.24, 14.34], [-7.75, 5.94, 16.26], [-5.96, 7.79, 16.59], [3.36, 3.93, 17.72], [0.77, 1.48, 17.84], [1.79, 3.02, 18.96], [0.0, 4.86, 19.3], [-7.88, 7.69, 21.37], [-6.09, 5.8, 21.43], [3.39, 4.15, 22.93], [0.74, 1.22, 23.1], [1.78, 5.28, 23.95], [-0.14, 3.6, 24.31], [2.79, 6.05, 6.8], [-0.65, 2.5, 6.51], [-1.76, 3.84, 7.81], [0.71, 6.9, 7.96], [-3.38, 3.02, 9.06], [-5.16, 4.85, 9.4], [-2.58, 2.16, 11.3], [4.38, 5.72, 11.63], [-1.81, 4.18, 12.76], [0.77, 6.63, 12.88], [-3.38, 5.08, 14.0], [-5.17, 3.24, 14.34], [2.59, 5.94, 16.26], [-0.79, 2.38, 16.59], [-1.81, 3.93, 17.72], [0.77, 6.88, 17.84], [-3.38, 3.02, 18.96], [-5.17, 4.86, 19.3], [-2.48, 2.03, 21.13], [4.46, 5.63, 21.72], [-1.82, 4.15, 22.49], [0.77, 6.64, 22.65], [-3.36, 5.09, 23.71], [-5.17, 3.23, 24.11], [-1.04, 4.37, 45.33], [-3.46, 5.13, 44.75], [-1.73, 6.88, 42.92], [-1.03, 4.33, 41.19], [-3.45, 5.09, 40.38], [-1.04, 4.33, 38.48], [-3.45, 5.09, 37.67], [-1.73, 6.87, 35.91], [-1.03, 4.33, 34.14], [-3.45, 5.09, 33.33], [-1.04, 4.33, 31.43], [-3.44, 5.09, 30.55], [-1.71, 6.92, 28.8], [-0.95, 4.14, 26.9], [-3.37, 5.09, 26.24], [-8.28, 6.53, 45.33], [-0.36, 1.89, 44.75], [1.37, 3.64, 42.92], [-8.27, 6.49, 41.19], [-0.35, 1.85, 40.38], [-8.27, 6.49, 38.48], [-0.35, 1.85, 37.67], [1.38, 3.63, 35.91], [-8.27, 6.49, 34.14], [-0.35, 1.85, 33.33], [-8.27, 6.49, 31.43], [-0.37, 1.86, 30.67], [1.33, 3.6, 28.97], [-8.31, 6.51, 27.43], [-0.29, 1.52, 26.41], [3.09, 5.45, 45.33], [0.68, 6.21, 44.75], [-2.76, 2.56, 42.92], [3.1, 5.41, 41.19], [0.69, 6.17, 40.38], [3.1, 5.41, 38.48], [0.69, 6.17, 37.67], [-2.76, 2.55, 35.91], [3.1, 5.41, 34.14], [0.69, 6.17, 33.33], [3.1, 5.41, 31.43], [0.66, 6.18, 30.6], [-2.73, 2.5, 28.84], [3.14, 5.35, 27.42], [0.9, 6.02, 26.3], [-5.18, 3.29, 45.33], [-7.59, 4.05, 44.75], [-5.87, 5.8, 42.92], [-5.17, 3.25, 41.19], [-7.58, 4.01, 40.38], [-5.17, 3.25, 38.48], [-7.59, 4.01, 37.67], [-5.86, 5.79, 35.91], [-5.17, 3.25, 34.14], [-7.58, 4.01, 33.33], [-5.17, 3.25, 31.43], [-7.56, 3.98, 30.61], [-5.86, 5.81, 28.88], [-5.2, 3.17, 26.84], [-7.66, 4.21, 26.33], [-4.14, 7.61, 45.33], [-6.56, 8.37, 44.75], [-4.83, 10.12, 42.92], [-4.14, 7.57, 41.19], [-6.55, 8.33, 40.38], [-4.14, 7.57, 38.48], [-6.55, 8.33, 37.67], [-4.83, 10.11, 35.91], [-4.14, 7.57, 34.14], [-6.55, 8.33, 33.33], [-4.14, 7.57, 31.43], [-6.54, 8.31, 30.66], [-4.82, 10.09, 28.99], [-4.21, 7.62, 26.92], [-6.73, 8.34, 26.62]], "relaxed_positions_A": [[-2.38, 6.05, 6.8], [-0.65, 7.9, 6.51], [-6.93, 3.84, 7.81], [-4.46, 6.9, 7.96], [-3.38, 8.42, 9.06], [-5.16, 10.25, 9.4], [-2.58, 7.56, 11.3], [-0.79, 5.72, 11.63], [-6.98, 4.18, 12.76], [-4.4, 6.63, 12.88], [-8.55, 5.08, 14.0], [-5.17, 8.64, 14.34], [-2.58, 5.94, 16.26], [-0.79, 7.79, 16.59], [-6.98, 3.93, 17.72], [-4.4, 6.88, 17.84], [-3.38, 8.42, 18.96], [-5.17, 10.26, 19.3], [-2.59, 7.55, 21.16], [-0.82, 5.73, 21.45], [-7.01, 4.17, 22.56], [-4.43, 6.62, 22.66], [-8.35, 5.11, 24.0], [-4.85, 8.52, 24.31], [-7.55, 6.05, 6.8], [-5.82, 7.9, 6.51], [3.41, 3.84, 7.81], [0.71, 1.5, 7.96], [1.79, 3.02, 9.06], [0.01, 4.85, 9.4], [-7.75, 7.56, 11.3], [-5.96, 5.72, 11.63], [3.36, 4.18, 12.76], [0.77, 1.23, 12.88], [1.79, 5.08, 14.0], [0.0, 3.24, 14.34], [-7.75, 5.94, 16.26], [-5.96, 7.79, 16.59], [3.36, 3.93, 17.72], [0.77, 1.48, 17.84], [1.79, 3.02, 18.96], [0.0, 4.86, 19.3], [-7.88, 7.66, 21.35], [-6.07, 5.77, 21.45], [3.38, 4.14, 22.93], [0.73, 1.24, 23.08], [1.79, 5.29, 23.97], [-0.13, 3.58, 24.31], [2.79, 6.05, 6.8], [-0.65, 2.5, 6.51], [-1.76, 3.84, 7.81], [0.71, 6.9, 7.96], [-3.38, 3.02, 9.06], [-5.16, 4.85, 9.4], [-2.58, 2.16, 11.3], [4.38, 5.72, 11.63], [-1.81, 4.18, 12.76], [0.77, 6.63, 12.88], [-3.38, 5.08, 14.0], [-5.17, 3.24, 14.34], [2.59, 5.94, 16.26], [-0.79, 2.38, 16.59], [-1.81, 3.93, 17.72], [0.77, 6.88, 17.84], [-3.38, 3.02, 18.96], [-5.17, 4.86, 19.3], [-2.49, 2.04, 21.14], [4.45, 5.63, 21.73], [-1.84, 4.15, 22.52], [0.75, 6.65, 22.68], [-3.37, 5.11, 23.74], [-5.17, 3.24, 24.15], [-1.05, 4.37, 45.37], [-3.47, 5.13, 44.8], [-1.74, 6.88, 42.96], [-1.04, 4.33, 41.24], [-3.46, 5.09, 40.43], [-1.04, 4.33, 38.53], [-3.46, 5.09, 37.72], [-1.73, 6.87, 35.95], [-1.04, 4.33, 34.18], [-3.46, 5.09, 33.37], [-1.04, 4.33, 31.47], [-3.45, 5.09, 30.6], [-1.72, 6.92, 28.82], [-0.95, 4.16, 26.93], [-3.38, 5.12, 26.25], [-8.29, 6.53, 45.37], [-0.37, 1.89, 44.8], [1.36, 3.63, 42.96], [-8.28, 6.49, 41.24], [-0.36, 1.84, 40.43], [-8.28, 6.49, 38.53], [-0.36, 1.84, 37.72], [1.37, 3.63, 35.95], [-8.28, 6.49, 34.18], [-0.36, 1.84, 33.37], [-8.28, 6.49, 31.47], [-0.38, 1.86, 30.72], [1.33, 3.6, 28.98], [-8.31, 6.52, 27.45], [-0.29, 1.52, 26.42], [3.08, 5.45, 45.37], [0.67, 6.21, 44.8], [-2.77, 2.55, 42.96], [3.09, 5.41, 41.24], [0.68, 6.17, 40.43], [3.09, 5.41, 38.53], [0.68, 6.17, 37.72], [-2.77, 2.55, 35.95], [3.09, 5.41, 34.18], [0.68, 6.17, 33.37], [3.09, 5.41, 31.47], [0.65, 6.18, 30.65], [-2.74, 2.5, 28.86], [3.13, 5.35, 27.43], [0.89, 6.04, 26.29], [-5.19, 3.29, 45.37], [-7.6, 4.05, 44.8], [-5.88, 5.79, 42.96], [-5.18, 3.25, 41.24], [-7.59, 4.01, 40.43], [-5.18, 3.25, 38.53], [-7.6, 4.01, 37.72], [-5.87, 5.79, 35.95], [-5.18, 3.25, 34.18], [-7.59, 4.01, 33.37], [-5.18, 3.25, 31.47], [-7.57, 3.98, 30.66], [-5.86, 5.81, 28.9], [-5.2, 3.19, 26.9], [-7.66, 4.22, 26.34], [-4.15, 7.61, 45.37], [-6.57, 8.37, 44.8], [-4.84, 10.12, 42.96], [-4.15, 7.57, 41.24], [-6.56, 8.33, 40.43], [-4.15, 7.57, 38.53], [-6.56, 8.33, 37.72], [-4.84, 10.11, 35.95], [-4.15, 7.57, 34.18], [-6.56, 8.33, 33.37], [-4.15, 7.57, 31.47], [-6.55, 8.32, 30.71], [-4.83, 10.09, 29.01], [-4.22, 7.64, 26.96], [-6.75, 8.34, 26.59]], "largest_force_eV_per_A": 0.043}, "run_times": ["structure search with the learned potential PET-MAD and D3 (147 atoms): 239 s on 16 vCPUs (AMD EPYC).", "r²SCAN+rVV10 potentials and edges of a bulk crystal in our DFT code, 2 runs (5 to 12 atoms): 7 to 8 s each on 16 vCPUs (AMD EPYC).", "HSE06 band edges of a bulk crystal in our DFT code, 2 runs (5 to 12 atoms): 8 to 13 s each on 16 vCPUs (AMD EPYC).", "r²SCAN+rVV10 relaxation of a slab in our DFT code, 3 runs (72 to 147 atoms): 65 to 321 s each on 16 vCPUs (Intel Xeon).", "r²SCAN+rVV10 single point of a slab in our DFT code, 3 runs (72 to 147 atoms): 47 to 286 s each on 16 vCPUs (Intel Xeon)."]}